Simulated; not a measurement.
{"material": "F-43m NiMnSb(100) on Fm-3m SrPo(100)", "family": "metals on semiconductors and insulators", "design": {"substrate": "SrPo", "film": "NiMnSb", "fit": 1}, "method": "One abrupt interface between two stoichiometric slabs in vacuum, at 0 K, with the film strained to the substrate. Indices are on the axes of each space group's standard setting. Each crystal was relaxed beforehand in r²SCAN+rVV10 in VASP. The learned potential PET-MAD ranked its faces and endings, and with D3 chose the arrangement, and but for magnetic metals and some other magnets set the film's thinning and inner displacements and each slab's far face, which DFT holds as they are. r²SCAN+rVV10 in our DFT code (PAW, 480 eV, dipole correction) relaxed up to 6 Å on each side of the interface, and the same atoms of each slab alone, for up to three pairs of endings. The values are those of the pair with the highest work of separation less the cost of its two cuts, which is the potential's less what the bare slabs gain in DFT. Band edges are those of the unstrained bulk crystals in HSE06, plus any spin–orbit shift, lined up by the atoms' potentials in each slab's middle, and followed to the interface along any field there. The spin–orbit shifts of SrPo are HSE06's own, on that build. They're how far the whole zone's edges move, against the mean potential, when the coupling is turned on.", "check_against_measurements": {"summary": "The barriers were compared with published measurements on 249 pairs, whatever face was measured and with a pair's two barriers related by its measured gap, and were 0.45 eV off for electrons and 0.53 for holes (root mean square), with the largest misses on wide gaps. Their differences between two substrates under one metal beat predicting none, though for electrons only narrowly without the gaps of over 5 eV, but those between two metals on one substrate didn't: they were 0.44 eV off against 0.38, though 70% of those measured at 0.2 eV or more had the right sign. The works were compared with those of 62 pairs, mostly from liquid drops on ceramics or glass and then raised by 28% (the median by which the solid metals' calculated surface energies exceed their liquids' measured surface tensions), and were 0.76 J/m² too high on average, most of all on nitrides, SiC and diamond, and their differences were worse than predicting none (1.04 against 0.54 J/m²). The dipole is unchecked. Where two metals' barriers were calculated to differ by 0.65 eV or more, the measured difference was typically a third of that, so a ranking of metals is the calculation's, and may not hold in real contacts. The 25 electron barriers that were calculated at 0.6 eV or less, with 1.5 eV or more for holes, were 0.5 eV too low on average. About a fifth of the library was added after this comparison: most of its magnets, ordered alloys and semimetals, every crystal of over 24 atoms, and those with Pr, Nd or a noble gas. Eleven electron barriers with those metals, seven of them Cr's, were then 0.77 eV off, or 0.43 without Cr on BN, which was 2.2 eV too low. Three more were stopped unfinished.", "properties": {"electron barrier": {"bar": "missed, with an error in a change of substrate of 0.63 eV, against a bar of 0.40 and 1.31 for predicting no change", "least_change_taken_as_resolved": "0.65 eV"}, "hole barrier": {"bar": "missed, with an error in a change of substrate of 0.80 eV, against a bar of 0.40 and 1.71 for predicting no change", "least_change_taken_as_resolved": "0.8 eV"}}, "failed": {"a barrier's change between two metals on one substrate": "an error of 0.44 eV, against a bar of 0.40 and 0.38 for predicting no change", "work of separation": "an error in a change of 1.04 J/m², against a bar of 0.45 and 0.54 for predicting no change"}}, "known_limit": "Against measurements of liquid metals on crystals with a gap, this method's works of separation did worse than predicting no change. They are those of ideal, clean faces, and can be many times the measured ones, above all on diamond, SiC and nitrides. Our DFT code often warns that a k-mesh, which is shifted off Γ, lacks the crystal's symmetry. For 107 bulk crystals with that warning, the HSE06 gaps were within 0.1 eV of VASP's. Its effect on the slabs is untested.", "warnings": ["r²SCAN often makes a magnetic metal's moments too large, as it may NiMnSb's.", "Nothing tests how far the two crystals would react in time, or whether this interface could be grown. Other faces, endings or oxygen contents can give very different values."], "caution": "Some of these results are doubtful; see the notes after them.", "substrate": {"formula": "SrPo", "space_group": "Fm-3m", "lattice_lengths_A": [6.816, 6.816, 6.816], "face": "(100)", "cells_in_the_ending": 1, "outer_planes_before_relaxing": "SrPo, SrPo at 3.4 Å", "on_the_relaxed_bare_face": "each element's outermost atom lies at a depth of 0.0 Å for Po and 0.2 Å for Sr", "hse06_gap_eV": 1.37, "r2scan_rvv10_gap_without_spin_orbit_coupling_eV": 1.92, "spin_orbit_coupling_included": true, "bare_ionisation_energy_eV": 3.87, "bare_electron_affinity_eV": 2.5}, "film": {"formula": "NiMnSb", "space_group": "F-43m", "lattice_lengths_A": [5.867, 5.867, 5.867], "face": "(100)", "cells_in_the_ending": 1, "outer_planes_before_relaxing": "Ni, MnSb at 1.5 Å, Ni at 2.9 Å", "on_the_relaxed_bare_face": "each element's outermost atom lies at a depth of 0.0 Å for Ni, 1.2 Å for Sb and 1.2 Å for Mn", "note": "The lattice lengths are the unstrained crystal's, and the bare levels the strained film's.", "bare_work_function_eV": 4.11}, "fit": "5 cells of NiMnSb(100) on 4 of SrPo(100), with [031] along [011], in 92.9 Å² and 108 atoms; the film is strained by +3.9% and +3.9% in the plane and −4.3% along its normal", "values": {"electron_barrier_eV": 0.69, "hole_barrier_eV": 0.67, "work_of_separation_J_per_m2": 1.1, "shortest_distance_across_A": 2.61, "interface_dipole_eV": 0.91}, "standard_errors": {}, "definitions": {"electron_barrier_eV": "The substrate's conduction edge less the Fermi level.", "hole_barrier_eV": "The Fermi level less the substrate's valence edge.", "work_of_separation_J_per_m2": "The energy to part the interface into two relaxed slabs, with the film still strained.", "shortest_distance_across_A": "The shortest distance between an atom of the substrate and one of the film.", "interface_dipole_eV": "How far joining raises the film's levels against the substrate's, from where a common vacuum level puts them."}, "search": ["the learned potential PET-MAD, with D3's dispersion, relaxed 32 placings of 2 pairs of endings, and has a work of separation of 1.36 J/m² for this one", "SrPo ends, before relaxing and in one cell of its face, in SrPo, SrPo at 3.4 Å", "NiMnSb ends, before relaxing and in one cell of its face, in Ni, MnSb at 1.5 Å, Ni at 2.9 Å", "the potential has no spin, and was given Ti in place of Mn", "in the search, magnetic NiMnSb kept its bulk's structure throughout"], "other_endings": ["in the same DFT with NiMnSb ending in MnSb, Ni at 1.5 Å, MnSb at 2.9 Å, which ranks 0.68 J/m² behind: electron barrier 1.07 eV, hole barrier 0.30 eV, dipole +0.78 eV and work of separation 0.54 J/m², with a bare work function of 4.35 eV for NiMnSb and Mn–Po nearest across (its joined cell's furthest atom, of Mn, moved 0.29 Å)"], "bonding": "shortest distance across 2.61 Å (Ni–Po, the film's atom first); contacts within 1.17 times their covalent radii and 0.7 Å of both atoms' shortest: Ni–Po 6.5 per nm² at 2.61–2.92 Å, Ni–Sr 6.5 per nm² at 2.79–3.20 Å, Sb–Sr 2.2 per nm² at 3.50 Å", "magnetism": ["bulk NiMnSb is ferromagnetic, with 3.9 µB on Mn and 4.0 µB for each formula unit, which came lowest from 9 collinear starts in VASP's r²SCAN before it was relaxed, by 77 meV for each magnetic atom; longer and non-collinear orders weren't tried, and the real crystal's may differ", "in our DFT code's spheres, which differ from VASP's, its magnetic atoms nearest the interface have 3.9 to 4.0 µB on Mn, against 4.0 µB on Mn at the bare face; inside the slab they have 3.9 µB on Mn", "with spins started as in the bulk, the joined cell has 83.9 µB, and its parts 85.7"], "moments_of_the_structures_atoms_bohr_magnetons": [-0.0, -0.0, -0.0, -0.0, 0.0, -0.0, -0.0, -0.0, 0.0, -0.0, -0.0, -0.0, -0.0, -0.0, 0.0, -0.0, 0.0, -0.0, 0.0, -0.0, 0.0, 0.0, 0.01, -0.0, -0.0, -0.0, -0.0, -0.0, -0.0, -0.0, -0.0, -0.0, -0.0, -0.0, -0.0, -0.0, -0.0, -0.0, 0.0, -0.0, -0.0, -0.0, 0.0, -0.0, -0.0, 0.0, 0.01, -0.0, 4.18, -0.11, 0.1, 3.9, -0.07, 0.19, 3.91, -0.06, 0.16, 4.03, -0.05, 0.12, 4.18, -0.11, 0.1, 3.89, -0.07, 0.19, 3.93, -0.06, 0.17, 4.03, -0.03, 0.12, 4.18, -0.1, 0.1, 3.9, -0.07, 0.19, 3.93, -0.06, 0.16, 3.89, -0.03, 0.24, 4.18, -0.11, 0.1, 3.89, -0.07, 0.21, 3.91, -0.06, 0.16, 4.03, -0.05, 0.11, 4.18, -0.1, 0.1, 3.9, -0.07, 0.21, 3.93, -0.06, 0.17, 3.89, -0.04, 0.11], "structure": {"cell_A": [[9.639, 0.0, 0.0], [0.0, 9.639, 0.0], [0.0, 0.0, 43.2]], "symbols": "Sr Po Sr Po Sr Po Sr Po Sr Po Sr Po Sr Po Sr Po Sr Po Sr Po Sr Po Sr Po Sr Po Sr Po Sr Po Sr Po Sr Po Sr Po Sr Po Sr Po Sr Po Sr Po Sr Po Sr Po Mn Sb Ni Mn Sb Ni Mn Sb Ni Mn Sb Ni Mn Sb Ni Mn Sb Ni Mn Sb Ni Mn Sb Ni Mn Sb Ni Mn Sb Ni Mn Sb Ni Mn Sb Ni Mn Sb Ni Mn Sb Ni Mn Sb Ni Mn Sb Ni Mn Sb Ni Mn Sb Ni Mn Sb Ni Mn Sb Ni", "substrate_atoms": 48, "positions_from_the_learned_potential_A": [[2.4, 2.42, 7.2], [9.63, 4.83, 7.08], [9.64, 0.01, 10.5], [2.41, 2.41, 10.52], [2.41, 2.41, 13.89], [4.82, -0.0, 13.89], [0.0, 0.0, 17.3], [2.41, 2.41, 17.3], [2.37, 2.36, 20.67], [0.04, 9.6, 20.78], [9.53, 9.53, 24.24], [2.1, 2.3, 24.6], [2.4, 7.24, 7.2], [9.63, 0.01, 7.08], [9.64, 4.83, 10.5], [2.41, 7.23, 10.52], [2.41, 7.23, 13.89], [4.82, 4.82, 13.89], [-0.0, 4.82, 17.3], [2.41, 7.23, 17.3], [2.46, 7.25, 20.67], [0.04, 4.81, 20.68], [0.01, 5.13, 23.95], [2.75, 7.27, 24.6], [7.22, 2.42, 7.2], [4.81, 4.83, 7.08], [4.82, 0.01, 10.5], [7.22, 2.41, 10.52], [7.23, 2.41, 13.89], [9.64, -0.0, 13.89], [4.82, -0.0, 17.3], [7.23, 2.41, 17.3], [7.24, 2.36, 20.62], [4.79, 0.01, 20.77], [4.94, 0.07, 24.23], [7.32, 2.4, 23.95], [7.22, 7.24, 7.2], [4.81, 0.01, 7.08], [4.82, 4.83, 10.5], [7.22, 7.23, 10.52], [7.23, 7.23, 13.89], [9.64, 4.82, 13.89], [4.82, 4.82, 17.3], [7.23, 7.23, 17.3], [7.24, 7.25, 20.62], [4.79, 4.79, 20.67], [4.82, 4.47, 23.94], [7.15, 7.19, 23.96], [8.21, 2.85, 36.12], [7.24, 9.6, 36.12], [9.17, 0.92, 34.71], [7.24, 9.6, 33.31], [8.21, 2.85, 33.31], [6.28, 1.89, 31.91], [8.21, 2.85, 30.5], [7.24, 9.6, 30.5], [9.17, 0.92, 29.1], [7.24, 9.6, 27.7], [8.21, 2.85, 27.7], [6.28, 1.89, 26.29], [0.5, 8.63, 36.12], [9.17, 5.74, 36.12], [1.46, 6.71, 34.71], [9.17, 5.74, 33.31], [0.5, 8.63, 33.31], [8.21, 7.67, 31.91], [0.5, 8.63, 30.5], [9.17, 5.74, 30.5], [1.46, 6.71, 29.1], [9.17, 5.74, 27.7], [0.5, 8.63, 27.7], [8.21, 7.67, 26.29], [4.35, 0.92, 36.12], [3.39, 7.67, 36.12], [5.32, 8.63, 34.71], [3.39, 7.67, 33.31], [4.35, 0.92, 33.31], [2.43, 9.6, 31.91], [4.35, 0.92, 30.5], [3.39, 7.67, 30.5], [5.32, 8.63, 29.1], [3.39, 7.67, 27.7], [4.35, 0.92, 27.7], [2.43, 9.6, 26.29], [6.28, 6.71, 36.12], [5.32, 3.81, 36.12], [7.24, 4.78, 34.71], [5.32, 3.81, 33.31], [6.28, 6.71, 33.31], [4.35, 5.74, 31.91], [6.28, 6.71, 30.5], [5.32, 3.81, 30.5], [7.24, 4.78, 29.1], [5.32, 3.81, 27.7], [6.28, 6.71, 27.7], [4.35, 5.74, 26.29], [2.43, 4.78, 36.12], [1.46, 1.89, 36.12], [3.39, 2.85, 34.71], [1.46, 1.89, 33.31], [2.43, 4.78, 33.31], [0.5, 3.81, 31.91], [2.43, 4.78, 30.5], [1.46, 1.89, 30.5], [3.39, 2.85, 29.1], [1.46, 1.89, 27.7], [2.43, 4.78, 27.7], [0.5, 3.81, 26.29]], "relaxed_positions_A": [[2.4, 2.42, 7.2], [9.63, 4.83, 7.08], [9.64, 0.01, 10.5], [2.41, 2.41, 10.52], [2.41, 2.41, 13.89], [4.82, 0.0, 13.89], [0.0, 0.0, 17.3], [2.41, 2.41, 17.3], [2.38, 2.37, 20.78], [0.02, 9.6, 20.74], [9.53, 9.56, 24.24], [2.19, 2.3, 24.47], [2.4, 7.24, 7.2], [9.63, 0.01, 7.08], [9.64, 4.83, 10.5], [2.41, 7.23, 10.52], [2.41, 7.23, 13.89], [4.82, 4.82, 13.89], [0.0, 4.82, 17.3], [2.41, 7.23, 17.3], [2.45, 7.24, 20.78], [0.03, 4.82, 20.71], [0.01, 4.98, 24.1], [2.65, 7.28, 24.48], [7.22, 2.42, 7.2], [4.81, 4.83, 7.08], [4.82, 0.01, 10.5], [7.22, 2.41, 10.52], [7.23, 2.41, 13.89], [9.64, 0.0, 13.89], [4.82, 0.0, 17.3], [7.23, 2.41, 17.3], [7.23, 2.38, 20.65], [4.81, 0.0, 20.74], [4.94, 0.03, 24.23], [7.28, 2.42, 23.95], [7.22, 7.24, 7.2], [4.81, 0.01, 7.08], [4.82, 4.83, 10.5], [7.22, 7.23, 10.52], [7.23, 7.23, 13.89], [9.64, 4.82, 13.89], [4.82, 4.82, 17.3], [7.23, 7.23, 17.3], [7.24, 7.23, 20.65], [4.8, 4.79, 20.71], [4.82, 4.61, 24.1], [7.2, 7.17, 23.95], [8.21, 2.85, 36.12], [7.24, 9.6, 36.12], [9.17, 0.92, 34.72], [7.24, 9.6, 33.32], [8.21, 2.85, 33.32], [6.28, 1.89, 31.91], [8.21, 2.84, 30.47], [7.24, 9.6, 30.5], [9.18, 0.91, 29.06], [7.24, 9.6, 27.63], [8.25, 2.88, 27.65], [6.34, 1.96, 26.34], [0.5, 8.63, 36.12], [9.17, 5.74, 36.12], [1.46, 6.71, 34.72], [9.17, 5.74, 33.32], [0.5, 8.63, 33.32], [8.21, 7.67, 31.91], [0.5, 8.65, 30.45], [9.17, 5.75, 30.51], [1.45, 6.73, 29.07], [9.19, 5.69, 27.65], [0.43, 8.61, 27.56], [8.14, 7.61, 26.34], [4.35, 0.92, 36.12], [3.39, 7.67, 36.12], [5.32, 8.63, 34.72], [3.39, 7.67, 33.32], [4.35, 0.92, 33.32], [2.42, 9.6, 31.91], [4.35, 0.91, 30.45], [3.39, 7.67, 30.51], [5.31, 8.65, 29.06], [3.3, 7.86, 27.67], [4.41, 0.95, 27.56], [2.42, 9.6, 26.21], [6.28, 6.71, 36.12], [5.32, 3.81, 36.12], [7.24, 4.78, 34.72], [5.32, 3.81, 33.32], [6.28, 6.71, 33.32], [4.35, 5.74, 31.91], [6.27, 6.71, 30.47], [5.31, 3.81, 30.51], [7.24, 4.78, 29.1], [5.3, 3.87, 27.65], [6.24, 6.68, 27.65], [4.18, 5.97, 26.45], [2.42, 4.78, 36.12], [1.46, 1.89, 36.12], [3.39, 2.85, 34.72], [1.46, 1.89, 33.32], [2.42, 4.78, 33.32], [0.5, 3.81, 31.91], [2.42, 4.78, 30.48], [1.46, 1.89, 30.51], [3.4, 2.83, 29.07], [1.55, 1.71, 27.67], [2.42, 4.78, 27.68], [0.67, 3.59, 26.45]], "largest_force_eV_per_A": 0.064}, "notes_on_the_results": {"warnings": ["The comparison with measurements had no search of the whole zone, and took every spin–orbit shift from r²SCAN, so it doesn't test how the edges of SrPo are found here."]}, "run_times": ["structure search with the learned potential PET-MAD and D3 (108 atoms): 104 s on 16 vCPUs (AMD EPYC).", "r²SCAN+rVV10 potentials and edges of a bulk crystal in our DFT code (2 atoms): 3 s on 16 vCPUs (AMD EPYC).", "HSE06 band edges of a bulk crystal in our DFT code (2 atoms): 10 s on 16 vCPUs (AMD EPYC).", "r²SCAN+rVV10 relaxation of a slab in our DFT code, 5 runs (48 to 108 atoms): 130 to 11,027 s each on 16 vCPUs (AMD EPYC, Intel Xeon).", "r²SCAN+rVV10 single point of a slab in our DFT code, 2 runs (108 atoms): 2,130 to 2,187 s each on 60 vCPUs (Intel Xeon).", "r²SCAN+rVV10 single point of a slab in our DFT code (48 atoms): 357 s on 16 vCPUs (AMD EPYC).", "r²SCAN+rVV10 relaxation of a slab in our DFT code, 2 runs (60 atoms): 106 to 119 s each on 16 vCPUs (AMD EPYC).", "r²SCAN+rVV10 single point of a slab in our DFT code, 2 runs (60 atoms): 113 to 121 s each on 16 vCPUs (AMD EPYC).", "HSE06 band edges of SrPo, at listed points and over the zone, in our DFT code (2 atoms): 10 s on 16 vCPUs (Intel Xeon).", "HSE06 band edges of SrPo over the zone, without and with spin–orbit coupling, each started from r²SCAN, in our DFT code (2 atoms): 54 s on 16 vCPUs (Intel Xeon)."]}